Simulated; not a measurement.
{"formula": "LiLuF4", "space_group": "I4_1/a", "property": "the elastic constants, and the bulk, shear and Young's moduli, in a hybrid", "method": {"name": "small strains in a hybrid, starting from the crystal as relaxed in HSEsol", "program": "dft", "run_in": "HSEsol", "as_run": ["The DFT code strained the relaxed crystal in HSEsol. Its stresses are corrected for a coarse k-mesh by runs of r²SCAN."], "in_general": "The crystal is strained slightly along each independent direction, in the hybrid that relaxed it and its own magnetic order. Each cell's atoms are relaxed on a coarse k-mesh, and r²SCAN's change of stress on a fine one corrects for that, except in a magnetic or correlated insulator, or where a strain nearly closes r²SCAN's gap. The moduli are Hill's means at 0 K. The DFT code relaxes the crystal and each strained cell's atoms, and gives the stresses. Our own scripts combine them and fit the constants."}, "notes": ["The DFT code strained the relaxed crystal in HSEsol. Its stresses are corrected for a coarse k-mesh by runs of r²SCAN."], "structure": {"origin_choice": 2, "cell": {"a": 5.09, "c": 10.448}, "sites": [["Li", "4a", 0, 0.25, 0.125], ["Lu", "4b", 0, 0.25, 0.625], ["F", "16f", 0.1667, 0.0338, 0.7941]], "relaxed_in": "HSEsol", "starting_structure": "a guess, made by putting other elements into another crystal's structure, and relaxing or resizing it with learned potentials"}, "values": {"bulk_modulus_in_GPa": 94, "shear_modulus_in_GPa": 37, "Young's_modulus_in_GPa": 98}, "notes_on_the_results": {"notes": ["Elastic constants in GPa (atoms relaxed under strains of about 1%, x along a and y in the plane of a and b): C₁₁ = 139, C₁₂ = 59.1, C₁₃ = 68.5, C₃₃ = 185, C₄₄ = 44.2, C₆₆ = 23.8, C₁₆ = 12.8.", "A polycrystal, by Hill's mean: bulk modulus 93.7 GPa, shear modulus 37.0 GPa, Young's modulus 98.2 GPa, Poisson's ratio 0.33.", "Held at HSEsol's lattice and not its own, and with its atoms relaxed, r²SCAN gives a bulk modulus of 99.4 GPa and a shear modulus of 35.2 GPa."]}, "run_times": {"this_calculation": ["r²SCAN relaxation in a fixed cell for the elastic constants (12 atoms, 128 k-points, 3 steps): 32 s on 4 vCPUs (Intel Xeon).", "r²SCAN relaxation in a fixed cell for the elastic constants, 4 runs (12 atoms, 128 k-points, 4 steps): 17 to 28 s each on 16 vCPUs (Intel Xeon), summing to 81 s.", "HSEsol relaxation in a fixed cell for the elastic constants, 4 runs (12 atoms, 3×3×3 k-mesh): from 62 s to 84 s (both of those: 3 steps) on 16 vCPUs, summing to 4.6 min.", "r²SCAN single point for the elastic constants, 8 runs (12 atoms): from 8 s to 24 s (both of those: 128 k-points) on 4 vCPUs, summing to 2.0 min.", "Together these used 1.8 vCPU-hours."]}}